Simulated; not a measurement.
{"formula": "CmHI2", "space_group": "R3m", "property": "Bader charges", "method": {"name": "r²SCAN+rVV10, with Bader's analysis of the density", "program": "our DFT code", "known_error": "In our tests on over 100 crystals, our DFT code's and VASP's mean charges of an element differed by 0.01 e in the median, and by about 0.3 e at most, in perchlorates, where our DFT code's match a calculation with all the electrons."}, "notes": ["A Bader charge is not an oxidation state: in a salt it's usually smaller, and in an alloy it also counts how the atoms share the space.", "Our own script averages the atoms' charges, and gives any maximum of the density on a bond between two like atoms of a non-metal or metalloid to those atoms.", "The values leave out spin–orbit coupling.", "The remaining notes are on the crystal's structure and ground state.", "Nearly all the compounds of Cm from which the hull is built are copies of like elements' compounds, so a missing competing phase is likelier than usual.", "The gap of a halide in r²SCAN+rVV10 is typically 25 to 35% too narrow, by our tests.", "With spin–orbit coupling a gap in r²SCAN+rVV10 is usually too narrow, so it needn't be nearer the real one than the gap without.", "r²SCAN+rVV10 can choose the wrong magnetic order, or give one to a crystal that really has none."], "values": {"mean_charges_e": {"Cm": 1.74, "H": -0.6, "I": -0.57}, "mean_basin_volumes_Å3": {"Cm": 19.4, "H": 8.0, "I": 41.4}}, "structure": {"cell": {"a": 4.049, "c": 23.263}, "sites": [["Cm", "3a", 0, 0, 0], ["H", "3a", 0, 0, 0.3333], ["I", "3a", 0, 0, 0.5744], ["I", "3a", 0, 0, 0.7588]], "relaxed_in": "r²SCAN+rVV10", "starting_structure": "a guess, made by putting other elements into another crystal's structure, with its cell estimated from like compounds, by learned potentials and a fit to DFT's volumes"}, "ground_state": {"method": "r²SCAN+rVV10", "program": "our DFT code", "energy_above_hull_meV_per_atom": 0, "magnetic_order": "antiferromagnetic"}, "run_times": {"this_property": ["Our DFT code, r²SCAN+rVV10 single point with Bader charges (16 atoms, 128 k-points, spin-polarised): 1.7 min on 16 vCPUs (Intel Xeon)."]}}